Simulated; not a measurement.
{"formula": "Ba6PS2At3", "space_group": "C2/m", "property": "relaxed structure and formation energy", "method": {"name": "r²SCAN+rVV10", "program": "our DFT code", "known_error": "On compounds with a large volume per atom in our tests, it missed measured formation enthalpies by 0.06 eV per atom and volumes by 1.7% on average."}, "notes": ["A learned potential took the relaxation's first steps, and DFT finished it. No distortion of lower symmetry was looked for, except any that an order of spins or orbitals brings, so the crystal may be unstable against one.", "The values with spin–orbit coupling rest on a further run, with no atom moved. All the others leave it out. In our tests on six compounds, our DFT code and VASP differed by 0.01 eV per atom on average in the coupling's effect on the formation energy.", "The hull is built from a list of measured and predicted phases of these elements, in the same method. Most of those were relaxed by a learned potential and then loosely by DFT, which in a few left the potential's cell as it was.", "The states at the Fermi level are averaged over about 0.1 eV.", "A label such as Ba1 counts that element's sites, in the structure's order.", "Our list of phases has no other structure of this formula, so none was compared.", "Nearly all the compounds of At from which the hull is built are copies of like elements' compounds, so a missing competing phase is likelier than usual.", "Spin–orbit coupling, left out unless a result names it, is strong in At. In our r²SCAN tests it raised four astatides' formation energies by 0.2 eV per At atom, lowered KAtF₄'s by as much, and narrowed the astatides' gaps by up to 0.9 eV.", "Astatine has no stable isotope, so this crystal is radioactive."], "structure": {"cell": {"a": 8.028, "b": 13.916, "c": 8.748, "beta": 107.83}, "sites": [["Ba", "4i", 0.2653, 0, 0.7997], ["Ba", "8j", 0.2327, 0.166, 0.2003], ["P", "2a", 0, 0, 0], ["S", "4g", 0, 0.3334, 0], ["At", "2d", 0, 0.5, 0.5], ["At", "4h", 0, 0.1664, 0.5]], "relaxed_in": "r²SCAN+rVV10", "before_relaxation": {"source": "a guess, made by putting other elements into another crystal's structure, with its cell estimated from like compounds, by learned potentials and a fit to DFT's volumes", "space_group": "C2/m", "cell": {"a": 8.101, "b": 14.029, "c": 8.702, "beta": 108.05}, "sites": [["Ba", "4i", 0.2636, 0, 0.7999], ["Ba", "8j", 0.2308, 0.1649, 0.1984], ["P", "2a", 0, 0, 0], ["S", "4g", 0, 0.3335, 0], ["At", "2d", 0, 0.5, 0.5], ["At", "4h", 0, 0.1678, 0.5]]}}, "values": {"formation_energy_eV_per_atom": -1.837, "energy_above_hull_meV_per_atom": 0, "band_gap_eV": 0.0, "states_at_fermi_level_per_eV_per_atom": 0.45, "unenhanced_sommerfeld_coefficient_mJ_per_K2_per_mol_of_atoms": 1.07, "density_g_per_cm3": 5.53, "volume_Å3_per_atom": 38.76, "magnetic_order": "none", "formation_energy_with_spin_orbit_eV_per_atom": -1.781, "band_gap_with_spin_orbit_eV": 0.0, "states_at_fermi_level_with_spin_orbit_per_eV_per_atom": 0.46, "dimensions_of_bonding": 3, "is_polar": false, "nearest_neighbours_Å": {"Ba–P": 3.15, "Ba–S": 3.16, "Ba–At": 3.65}, "neighbours": {"Ba1": "1 P at 3.15 Å, 2 S at 3.16 Å and 3 At (2 at 3.65 and 1 at 3.67 Å) [BaPS₂At₃ octahedron, angles 79 to 95°]", "Ba2": "1 P at 3.15 Å, 2 S at 3.16 Å and 3 At (2 at 3.66 and 1 at 3.67 Å) [BaPS₂At₃ octahedron, angles 79 to 95°]", "P": "6 Ba at 3.15 Å", "S": "6 Ba at 3.16 Å", "At1": "6 Ba (4 at 3.66 and 2 at 3.67 Å)", "At2": "6 Ba (2 at 3.65, 2 at 3.66 and 2 at 3.67 Å)"}, "lowest_mixture_of_other_formulas": [{"formula": "Ba8PS3At4", "space_group": "R-3m", "share_of_atoms": 0.667, "formation_energy_eV_per_atom": -1.86, "structure_is_by_analogy": true}, {"formula": "Ba4PSAt2", "space_group": "P2/m", "share_of_atoms": 0.333, "formation_energy_eV_per_atom": -1.782, "structure_is_by_analogy": true}], "energy_above_that_mixture_meV_per_atom": -2}, "notes_on_the_results": {"notes": ["Through its 1 P and 2 S, each Ba shares edges with 3 Ba, and corners with 9 Ba (Ba–P/S–Ba 94 to 180°). That count leaves out At.", "The formation energy is relative to bcc Ba, black P (measured enthalpies usually start from red P or else from white P, which lies higher), orthorhombic S₈ and solid At₂ (a calculated form, as the solid has never been made).", "The relaxed crystal is itself among the listed phases, one built by analogy with a form of Ba₆PS₂I₃.", "No moments survive from a start with parallel spins."]}, "run_times": {"relaxation_and_ground_state": ["The learned potential PET-MAD, first guess at the structure, which DFT may not use (12 atoms): 10 s on 4 vCPUs (AMD EPYC).", "Our DFT code, r²SCAN+rVV10 single point (12 atoms, 3×3×3 k-mesh, spin-polarised): 2.7 min on 4 vCPUs (Intel Xeon).", "Our DFT code, r²SCAN+rVV10 single point, 2 runs (12 atoms, 80 k-points, light settings): 23 s (spin-polarised) and 23 s on 16 vCPUs (Intel Xeon).", "Our DFT code, r²SCAN+rVV10 relaxation, 2 runs (12 atoms): 79 s (192 k-points, 2 steps) and 4.3 min (100 k-points, 14 steps) on 16 vCPUs (Intel Xeon).", "Our DFT code, r²SCAN+rVV10 single point with band energies (12 atoms, 100 k-points, bands at 150 k-points): 51 s on 16 vCPUs (Intel Xeon).", "Our DFT code, r²SCAN+rVV10 single point with density of states (12 atoms, 45 k-points, 360-point k-mesh for the density of states): 52 s on 16 vCPUs (Intel Xeon).", "Our DFT code, r²SCAN+rVV10+SOC single point with density of states (12 atoms, 45 k-points, 360-point k-mesh for the density of states): 6.4 min on 16 vCPUs (Intel Xeon).", "Together these used 4.1 vCPU-hours."]}}